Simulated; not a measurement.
{"series": "Selective deposition: each precursor on a layer of hexyne [3-hexyne] on bare cubic TaN(100), distorted", "what_changes": "the precursor", "about": "These values are gathered from the members' own records, and the series may have further members that aren't given here. A pair of members is compared in the methods that have both. The methods disagree on it if two put it in opposite orders, each by more than any stated margin, and it's otherwise too close to tell if one is within that margin. Signs are counted likewise. A percentage is null where the mean size is within the margin. Agreement between methods doesn't show that they're right.", "quantities": [{"quantity": "the whole precursor's adsorption energy on the full layer, in eV", "methods_and_checks": ["Plane-wave PAW DFT on slabs in the DFT code. Learned potentials proposed the structures, r²SCAN+rVV10 converged them, and any other method is a single point on those. Energies have no zero-point terms. Each member has the fastest of its searched reactions, by transition-state theory at 250 °C and 10 Pa, so the sort can change along the series. A product can fall back until its by-product leaves, or until a further step uses it up, which is assumed to take a second. An H atom that splits off an arriving molecule on a metal is assumed not to return. The layer is one packing in a small periodic cell, on an ideal slab, and a missing molecule repeats in every cell. A real layer has a range of gaps, and boundaries and dirt, and can spread aside to make room. A co-reactant can also change it, as by hydrolysing a silane's remaining ligands. So these numbers don't say whether a real film grows. No barrier in a layer has been checked against a measurement. Forty cases on layers were searched again, from another seed and with twice the effort. In r²SCAN+rVV10, 76 bound states moved by 0.06 eV on average (5% of the binding), and three were lower by 0.2 to 0.9 eV. 126 reactions' tops moved by 0.15 eV (13% of their mean distance from the gas's level): 12 were lower by 0.2 to 1.3 eV, and 14 higher by 0.2 to 1.0. So the fastest rate at 250 °C moved over a hundredfold on 17 of 75 faces. Both searches share their potentials and their rules for sites, and can miss the same path. These are calculated steps on ideal slabs, and no forecast of whether or where a film grows, even where the methods agree. A rule that we built on such steps called 22 of 50 published cases of selective deposition rightly (44%), where always saying “no selectivity” gets 25. Our TaN(100) has only three planes, which may be too few. "], "members": [{"member": "Hf(NMe₂)₄ [tetrakis(dimethylamido)hafnium]", "r²SCAN+rVV10": -0.81, "rev-vdW-DF2": -0.69, "optB88-vdW": -1.01}, {"member": "HfCl₄ [hafnium tetrachloride]", "r²SCAN+rVV10": -0.5, "rev-vdW-DF2": -0.42, "optB88-vdW": -0.6}, {"member": "MoCl₅ [molybdenum pentachloride]", "note": "It's held by a transfer of charge, with no bond, and so this depends on its coverage.", "r²SCAN+rVV10": -1.81, "rev-vdW-DF2": -1.41, "optB88-vdW": -1.7}, {"member": "MoO₂Cl₂ [dichlorodioxomolybdenum]", "note": "It binds more strongly beyond a barrier to its entry. It's held by a transfer of charge, with no bond, and so this depends on its coverage.", "r²SCAN+rVV10": -0.76, "rev-vdW-DF2": -0.62, "optB88-vdW": -0.81}, {"member": "Ru(EtCp)₂ [bis(ethylcyclopentadienyl)ruthenium]", "r²SCAN+rVV10": -0.81, "rev-vdW-DF2": -0.7, "optB88-vdW": -0.98}], "agreement": {"margin": 0.1, "all methods": {"on_each_member's_sign": {"agree": 5, "disagree": 0}, "on_each_pair's_order": {"agree": 7, "disagree": 0, "too_close_to_tell": 3}}, "rev-vdW-DF2 against r²SCAN+rVV10": {"on_each_member's_sign": {"agree": 5, "disagree": 0}, "on_each_pair's_order": {"agree": 7, "disagree": 0, "too_close_to_tell": 3}, "mean_difference": 0.17, "mean_absolute_difference_as_percent_of_the_mean_size": 18.1, "mean_absolute_difference_in_changes_between_members_as_percent_of_their_mean_size": 25.1}, "optB88-vdW against r²SCAN+rVV10": {"on_each_member's_sign": {"agree": 5, "disagree": 0}, "on_each_pair's_order": {"agree": 7, "disagree": 0, "too_close_to_tell": 3}, "mean_difference": -0.082, "mean_absolute_difference_as_percent_of_the_mean_size": 13.4, "mean_absolute_difference_in_changes_between_members_as_percent_of_their_mean_size": 27.7}}}, {"quantity": "the energy of the fastest reaction's top on the full layer, from the reactants, in eV", "methods_and_checks": ["Plane-wave PAW DFT on slabs in the DFT code. Learned potentials proposed the structures, r²SCAN+rVV10 converged them, and any other method is a single point on those. Energies have no zero-point terms. Each member has the fastest of its searched reactions, by transition-state theory at 250 °C and 10 Pa, so the sort can change along the series. A product can fall back until its by-product leaves, or until a further step uses it up, which is assumed to take a second. An H atom that splits off an arriving molecule on a metal is assumed not to return. The layer is one packing in a small periodic cell, on an ideal slab, and a missing molecule repeats in every cell. A real layer has a range of gaps, and boundaries and dirt, and can spread aside to make room. A co-reactant can also change it, as by hydrolysing a silane's remaining ligands. So these numbers don't say whether a real film grows. No barrier in a layer has been checked against a measurement. Forty cases on layers were searched again, from another seed and with twice the effort. In r²SCAN+rVV10, 76 bound states moved by 0.06 eV on average (5% of the binding), and three were lower by 0.2 to 0.9 eV. 126 reactions' tops moved by 0.15 eV (13% of their mean distance from the gas's level): 12 were lower by 0.2 to 1.3 eV, and 14 higher by 0.2 to 1.0. So the fastest rate at 250 °C moved over a hundredfold on 17 of 75 faces. Both searches share their potentials and their rules for sites, and can miss the same path. These are calculated steps on ideal slabs, and no forecast of whether or where a film grows, even where the methods agree. A rule that we built on such steps called 22 of 50 published cases of selective deposition rightly (44%), where always saying “no selectivity” gets 25. Our TaN(100) has only three planes, which may be too few. "], "members": [{"member": "Hf(NMe₂)₄ [tetrakis(dimethylamido)hafnium]", "note": "Hf(NMe₂)₄ → C₈H₂₃HfN₄* + H*, by C–H scission, on the face's metal atoms. Its product has a HfC₈H₂₃N₄ with no bond to the face or the layer. Whether that would stay wasn't calculated.", "r²SCAN+rVV10": 0.89, "rev-vdW-DF2": 1.11, "optB88-vdW": 0.8}, {"member": "HfCl₄ [hafnium tetrachloride]", "note": "HfCl₄ → HfCl₃* + Cl*. Its top is a constrained structure, and no saddle. Somewhere on its path inhibitors have moved across the face, with no barrier calculated for that. Somewhere on its path other bonds changed too, or an inhibitor was pushed up.", "r²SCAN+rVV10": 0.84, "rev-vdW-DF2": 1.24, "optB88-vdW": 1.03}, {"member": "MoCl₅ [molybdenum pentachloride]", "note": "MoCl₅ → MoCl₄* + Cl*. Its top is a constrained structure, and no saddle. Somewhere on its path inhibitors have moved across the face, with no barrier calculated for that. Somewhere on its path other bonds changed too, or an inhibitor was pushed up.", "rev-vdW-DF2": 0.69, "optB88-vdW": 0.19}, {"member": "MoO₂Cl₂ [dichlorodioxomolybdenum]", "note": "MoO₂Cl₂ → MoO₂Cl₂*, between the inhibitors. Its top is a constrained structure, and no saddle.", "r²SCAN+rVV10": -0.52, "rev-vdW-DF2": -0.13, "optB88-vdW": -0.37}, {"member": "Ru(EtCp)₂ [bis(ethylcyclopentadienyl)ruthenium]", "note": "Ru(EtCp)₂ → C₁₄H₁₇Ru* + H*, by C–H scission, on the face's metal atoms.", "r²SCAN+rVV10": 1.8, "rev-vdW-DF2": 2.11, "optB88-vdW": 1.88}]}, {"quantity": "the whole precursor's adsorption energy on the layer with one molecule missing, in eV", "methods_and_checks": ["Plane-wave PAW DFT on slabs in the DFT code. Learned potentials proposed the structures, r²SCAN+rVV10 converged them, and any other method is a single point on those. Energies have no zero-point terms. Each member has the fastest of its searched reactions, by transition-state theory at 250 °C and 10 Pa, so the sort can change along the series. A product can fall back until its by-product leaves, or until a further step uses it up, which is assumed to take a second. An H atom that splits off an arriving molecule on a metal is assumed not to return. The layer is one packing in a small periodic cell, on an ideal slab, and a missing molecule repeats in every cell. A real layer has a range of gaps, and boundaries and dirt, and can spread aside to make room. A co-reactant can also change it, as by hydrolysing a silane's remaining ligands. So these numbers don't say whether a real film grows. No barrier in a layer has been checked against a measurement. Forty cases on layers were searched again, from another seed and with twice the effort. In r²SCAN+rVV10, 76 bound states moved by 0.06 eV on average (5% of the binding), and three were lower by 0.2 to 0.9 eV. 126 reactions' tops moved by 0.15 eV (13% of their mean distance from the gas's level): 12 were lower by 0.2 to 1.3 eV, and 14 higher by 0.2 to 1.0. So the fastest rate at 250 °C moved over a hundredfold on 17 of 75 faces. Both searches share their potentials and their rules for sites, and can miss the same path. These are calculated steps on ideal slabs, and no forecast of whether or where a film grows, even where the methods agree. A rule that we built on such steps called 22 of 50 published cases of selective deposition rightly (44%), where always saying “no selectivity” gets 25. Our TaN(100) has only three planes, which may be too few. "], "members": [{"member": "Hf(NMe₂)₄ [tetrakis(dimethylamido)hafnium]", "r²SCAN+rVV10": -1.11, "rev-vdW-DF2": -0.87, "optB88-vdW": -1.24}, {"member": "HfCl₄ [hafnium tetrachloride]", "note": "It binds more strongly beyond a barrier to its entry.", "r²SCAN+rVV10": -1.23, "rev-vdW-DF2": -0.96, "optB88-vdW": -1.15}, {"member": "MoCl₅ [molybdenum pentachloride]", "r²SCAN+rVV10": -6.54, "rev-vdW-DF2": -5.8, "optB88-vdW": -5.97}, {"member": "MoO₂Cl₂ [dichlorodioxomolybdenum]", "r²SCAN+rVV10": -5.32, "rev-vdW-DF2": -4.65, "optB88-vdW": -4.88}, {"member": "Ru(EtCp)₂ [bis(ethylcyclopentadienyl)ruthenium]", "r²SCAN+rVV10": -1.08, "rev-vdW-DF2": -0.87, "optB88-vdW": -1.19}], "agreement": {"margin": 0.1, "all methods": {"on_each_member's_sign": {"agree": 5, "disagree": 0}, "on_each_pair's_order": {"agree": 7, "disagree": 0, "too_close_to_tell": 3}}, "rev-vdW-DF2 against r²SCAN+rVV10": {"on_each_member's_sign": {"agree": 5, "disagree": 0}, "on_each_pair's_order": {"agree": 7, "disagree": 0, "too_close_to_tell": 3}, "mean_difference": 0.426, "mean_absolute_difference_as_percent_of_the_mean_size": 13.9, "mean_absolute_difference_in_changes_between_members_as_percent_of_their_mean_size": 9.8}, "optB88-vdW against r²SCAN+rVV10": {"on_each_member's_sign": {"agree": 5, "disagree": 0}, "on_each_pair's_order": {"agree": 7, "disagree": 0, "too_close_to_tell": 3}, "mean_difference": 0.17, "mean_absolute_difference_as_percent_of_the_mean_size": 8.7, "mean_absolute_difference_in_changes_between_members_as_percent_of_their_mean_size": 12.9}}}, {"quantity": "the energy of the fastest reaction's top on the layer with one molecule missing, from the reactants, in eV", "methods_and_checks": ["Plane-wave PAW DFT on slabs in the DFT code. Learned potentials proposed the structures, r²SCAN+rVV10 converged them, and any other method is a single point on those. Energies have no zero-point terms. Each member has the fastest of its searched reactions, by transition-state theory at 250 °C and 10 Pa, so the sort can change along the series. A product can fall back until its by-product leaves, or until a further step uses it up, which is assumed to take a second. An H atom that splits off an arriving molecule on a metal is assumed not to return. The layer is one packing in a small periodic cell, on an ideal slab, and a missing molecule repeats in every cell. A real layer has a range of gaps, and boundaries and dirt, and can spread aside to make room. A co-reactant can also change it, as by hydrolysing a silane's remaining ligands. So these numbers don't say whether a real film grows. No barrier in a layer has been checked against a measurement. Forty cases on layers were searched again, from another seed and with twice the effort. In r²SCAN+rVV10, 76 bound states moved by 0.06 eV on average (5% of the binding), and three were lower by 0.2 to 0.9 eV. 126 reactions' tops moved by 0.15 eV (13% of their mean distance from the gas's level): 12 were lower by 0.2 to 1.3 eV, and 14 higher by 0.2 to 1.0. So the fastest rate at 250 °C moved over a hundredfold on 17 of 75 faces. Both searches share their potentials and their rules for sites, and can miss the same path. These are calculated steps on ideal slabs, and no forecast of whether or where a film grows, even where the methods agree. A rule that we built on such steps called 22 of 50 published cases of selective deposition rightly (44%), where always saying “no selectivity” gets 25. Our TaN(100) has only three planes, which may be too few. "], "members": [{"member": "Hf(NMe₂)₄ [tetrakis(dimethylamido)hafnium]", "note": "Hf(NMe₂)₄ → C₈H₂₃HfN₄* + H*, by C–H scission, on the face's metal atoms. The single point of the reaction's top lies 0.06 eV below the run that made its structure, so the two are probably in different electronic states.", "r²SCAN+rVV10": 0.13, "rev-vdW-DF2": 0.2, "optB88-vdW": -0.17}, {"member": "HfCl₄ [hafnium tetrachloride]", "note": "HfCl₄ → HfCl₄*, between the inhibitors. Its top is a constrained structure, and no saddle. The single point of the top of the way in lies 0.06 eV below the run that made its structure, so the two are probably in different electronic states.", "r²SCAN+rVV10": -0.61, "rev-vdW-DF2": -0.25, "optB88-vdW": -0.41}, {"member": "MoCl₅ [molybdenum pentachloride]", "note": "No further reaction was searched, since in the learned potential the precursor reacts freely with the face itself. The products of scission of its Mo–Cl bond didn't keep their bonds as DFT relaxed them."}, {"member": "MoO₂Cl₂ [dichlorodioxomolybdenum]", "note": "MoO₂Cl₂ → MoO₂Cl* + Cl*. It rises to its products."}, {"member": "Ru(EtCp)₂ [bis(ethylcyclopentadienyl)ruthenium]", "note": "Ru(EtCp)₂ → C₁₄H₁₇Ru* + H*, by C–H scission, on the face's metal atoms.", "r²SCAN+rVV10": 0.3, "rev-vdW-DF2": 0.57, "optB88-vdW": 0.28}], "agreement": {"margin": 0.1, "all methods": {"on_each_member's_sign": {"agree": 2, "disagree": 1}, "on_each_pair's_order": {"agree": 3, "disagree": 0}}, "rev-vdW-DF2 against r²SCAN+rVV10": {"on_each_member's_sign": {"agree": 3, "disagree": 0}, "on_each_pair's_order": {"agree": 3, "disagree": 0}, "mean_difference": 0.233, "mean_absolute_difference_as_percent_of_the_mean_size": 67.3, "mean_absolute_difference_in_changes_between_members_as_percent_of_their_mean_size": 31.9}, "optB88-vdW against r²SCAN+rVV10": {"on_each_member's_sign": {"agree": 2, "disagree": 1}, "on_each_pair's_order": {"agree": 3, "disagree": 0}, "mean_difference": -0.04, "mean_absolute_difference_as_percent_of_the_mean_size": 50.0, "mean_absolute_difference_in_changes_between_members_as_percent_of_their_mean_size": 54.9}}}]}